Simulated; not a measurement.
{"material": "P4/mmm BaNb₇O₉(001) on Pnma Sb₂Se₃(100)", "family": "metals on semiconductors and insulators", "design": {"substrate": "Sb2Se3", "film": "BaNb7O9", "fit": 1}, "method": "One abrupt interface between two stoichiometric slabs in vacuum, at 0 K, with the film strained to the substrate. Indices are on the axes of each space group's standard setting. Each crystal was relaxed beforehand in r²SCAN+rVV10 in VASP. The learned potential PET-MAD ranked its faces and endings, and with D3 chose the arrangement, and but for magnetic metals and some other magnets set the film's thinning and inner displacements and each slab's far face, which DFT holds as they are. r²SCAN+rVV10 in our DFT code (PAW, 480 eV, dipole correction) relaxed up to 6 Å on each side of the interface, and the same atoms of each slab alone, for up to three pairs of endings. The values are those of the pair with the highest work of separation less the cost of its two cuts, which is the potential's less what the bare slabs gain in DFT. Band edges are those of the unstrained bulk crystals in HSE06, plus any spin–orbit shift from r²SCAN in VASP, lined up by the atoms' potentials in each slab's middle, and followed to the interface along any field there.", "check_against_measurements": {"summary": "The barriers were compared with published measurements on 249 pairs, whatever face was measured and with a pair's two barriers related by its measured gap, and were 0.45 eV off for electrons and 0.53 for holes (root mean square), with the largest misses on wide gaps. Their differences between two substrates under one metal beat predicting none, though for electrons only narrowly without the gaps of over 5 eV, but those between two metals on one substrate didn't: they were 0.44 eV off against 0.38, though 70% of those measured at 0.2 eV or more had the right sign. The works were compared with those of 62 pairs, mostly from liquid drops on ceramics or glass and then raised by 28% (the median by which the solid metals' calculated surface energies exceed their liquids' measured surface tensions), and were 0.76 J/m² too high on average, most of all on nitrides, SiC and diamond, and their differences were worse than predicting none (1.04 against 0.54 J/m²). The dipole is unchecked. Where two metals' barriers were calculated to differ by 0.65 eV or more, the measured difference was typically a third of that, so a ranking of metals is the calculation's, and may not hold in real contacts. The 25 electron barriers that were calculated at 0.6 eV or less, with 1.5 eV or more for holes, were 0.5 eV too low on average. About a fifth of the library was added after this comparison: most of its magnets, ordered alloys and semimetals, every crystal of over 24 atoms, and those with Pr, Nd or a noble gas. Eleven electron barriers with those metals, seven of them Cr's, were then 0.77 eV off, or 0.43 without Cr on BN, which was 2.2 eV too low. Three more were stopped unfinished.", "properties": {"electron barrier": {"bar": "missed, with an error in a change of substrate of 0.63 eV, against a bar of 0.40 and 1.31 for predicting no change", "least_change_taken_as_resolved": "0.65 eV"}, "hole barrier": {"bar": "missed, with an error in a change of substrate of 0.80 eV, against a bar of 0.40 and 1.71 for predicting no change", "least_change_taken_as_resolved": "0.8 eV"}}, "failed": {"a barrier's change between two metals on one substrate": "an error of 0.44 eV, against a bar of 0.40 and 0.38 for predicting no change", "work of separation": "an error in a change of 1.04 J/m², against a bar of 0.45 and 0.54 for predicting no change"}}, "known_limit": "Against measurements of liquid metals on crystals with a gap, this method's works of separation did worse than predicting no change. They are those of ideal, clean faces, and can be many times the measured ones, above all on diamond, SiC and nitrides.", "warnings": ["Nothing tests how far the two crystals would react in time, or whether this interface could be grown. Other faces, endings or oxygen contents can give very different values."], "caution": "Some of these results are doubtful; see the notes after them.", "substrate": {"formula": "Sb2Se3", "space_group": "Pnma", "lattice_lengths_A": [11.993, 3.991, 11.636], "face": "(100)", "cells_in_the_ending": 1, "outer_planes_before_relaxing": "Se, SbSe at 0.9 Å, SbSe at 2.0 Å, SbSe at 3.0 Å", "on_the_relaxed_bare_face": "each element's outermost atom lies at a depth of 0.0 Å for Se and 0.9 Å for Sb", "hse06_gap_eV": 1.34, "r2scan_rvv10_gap_without_spin_orbit_coupling_eV": 1.12, "spin_orbit_coupling_included": true, "bare_ionisation_energy_eV": 5.48, "bare_electron_affinity_eV": 4.14}, "film": {"formula": "BaNb7O9", "space_group": "P4/mmm", "lattice_lengths_A": [4.191, 4.191, 12.408], "face": "(001)", "cells_in_the_ending": 1, "outer_planes_before_relaxing": "BaO, NbO₂ at 2.0 Å", "on_the_relaxed_bare_face": "each element's outermost atom lies at a depth of 0.0 Å for O, 0.1 Å for Ba and 2.1 Å for Nb", "note": "The lattice lengths are the unstrained crystal's, and the bare levels the strained film's.", "bare_work_function_eV": 1.18}, "fit": "8 cells of BaNb₇O₉(001) on 3 of Sb₂Se₃(100), with [1-10] along [001], in 139.3 Å² and 256 atoms; the film is strained by +1.0% and −1.8% in the plane and +0.4% along its normal", "values": {"electron_barrier_eV": 0.03, "hole_barrier_eV": 1.31, "work_of_separation_J_per_m2": 0.68, "shortest_distance_across_A": 3.11, "interface_dipole_eV": -2.99}, "standard_errors": {"electron_barrier_eV": 0.2, "hole_barrier_eV": 0.2, "interface_dipole_eV": 0.2}, "definitions": {"electron_barrier_eV": "The substrate's conduction edge less the Fermi level.", "hole_barrier_eV": "The Fermi level less the substrate's valence edge.", "work_of_separation_J_per_m2": "The energy to part the interface into two relaxed slabs, with the film still strained.", "shortest_distance_across_A": "The shortest distance between an atom of the substrate and one of the film.", "interface_dipole_eV": "How far joining raises the film's levels against the substrate's, from where a common vacuum level puts them.", "standard_errors": "Rough allowances for tied endings, a field in a slab, charge in r²SCAN's bands or a semimetal's gap on the k-mesh. They aren't statistical, and leave out the method's own error."}, "search": ["the learned potential PET-MAD, with D3's dispersion, relaxed 32 placings of 2 pairs of endings, and has a work of separation of 0.66 J/m² for this one", "Sb₂Se₃ ends, before relaxing and in one cell of its face, in Se, SbSe at 0.9 Å, SbSe at 2.0 Å, SbSe at 3.0 Å", "BaNb₇O₉ ends, before relaxing and in one cell of its face, in BaO, NbO₂ at 2.0 Å"], "other_endings": ["in the same DFT with BaNb₇O₉ ending in NbO₂, Nb₂O at 2.1 Å, which ranks 0.15 J/m² behind: electron barrier 0.37 eV, hole barrier 0.97 eV, dipole −1.53 eV and work of separation 0.53 J/m², with a bare work function of 2.98 eV for BaNb₇O₉ and Nb–Se nearest across (its joined cell's furthest atom, of Se, moved 0.50 Å)"], "bonding": "shortest distance across 3.11 Å (O–Se, the film's atom first); contacts within 1.17 times their covalent radii and 0.7 Å of both atoms' shortest: Ba–Se 8.6 per nm² at 3.18–3.68 Å, Ba–Sb 1.4 per nm² at 3.77–4.10 Å", "structure": {"cell_A": [[0.0, 11.636, 0.0], [-11.974, 0.0, 0.0], [0.0, 0.0, 50.4]], "symbols": "Se Sb Se Se Sb Sb Se Se Sb Se Se Sb Se Se Sb Sb Se Se Sb Se Se Sb Se Se Sb Sb Se Se Sb Se Se Sb Se Se Sb Sb Se Se Sb Se Se Sb Se Se Sb Sb Se Se Sb Se Se Sb Se Se Sb Sb Se Se Sb Se Se Sb Se Se Sb Sb Se Se Sb Se Se Sb Se Se Sb Sb Se Se Sb Se Se Sb Se Se Sb Sb Se Se Sb Se Se Sb Se Se Sb Sb Se Se Sb Se Se Sb Se Se Sb Sb Se Se Sb Se Se Sb Se Se Sb Sb Se Se Sb Se O O Nb Nb Nb O Nb O O O Nb Nb Nb O O Ba O O O Nb Nb Nb O Nb O O O Nb Nb Nb O O Ba O O O Nb Nb Nb O Nb O O O Nb Nb Nb O O Ba O O O Nb Nb Nb O Nb O O O Nb Nb Nb O O Ba O O O Nb Nb Nb O Nb O O O Nb Nb Nb O O Ba O O O Nb Nb Nb O Nb O O O Nb Nb Nb O O Ba O O O Nb Nb Nb O Nb O O O Nb Nb Nb O O Ba O O O Nb Nb Nb O Nb O O O Nb Nb Nb O O Ba O", "substrate_atoms": 120, "positions_from_the_learned_potential_A": [[-6.99, 2.22, 7.12], [-5.0, 0.53, 7.99], [-5.0, 5.28, 7.94], [-6.99, 10.08, 9.11], [-6.99, 4.04, 9.18], [-4.99, 7.88, 10.1], [-4.99, 1.49, 10.37], [-6.99, 6.42, 11.2], [-6.99, 11.21, 11.44], [-4.99, 9.39, 12.27], [-6.99, 3.57, 13.22], [-4.99, 5.38, 14.0], [-4.99, 0.63, 14.21], [-6.99, 7.3, 15.1], [-6.99, 2.0, 15.38], [-4.99, 9.64, 16.1], [-4.99, 4.33, 16.38], [-6.99, 11.0, 17.27], [-6.99, 6.26, 17.48], [-4.99, 8.07, 18.26], [-6.99, 2.25, 19.22], [-4.99, 0.44, 20.0], [-4.99, 5.18, 20.21], [-6.99, 10.15, 21.1], [-6.99, 3.82, 21.38], [-4.99, 7.81, 22.1], [-4.99, 1.49, 22.38], [-6.99, 6.45, 23.27], [-6.99, 11.2, 23.48], [-4.99, 9.39, 24.26], [-6.87, 3.65, 25.2], [-4.83, 5.55, 25.94], [-4.88, 0.7, 26.32], [-6.9, 7.36, 27.06], [-6.9, 2.17, 27.35], [-4.9, 10.05, 28.19], [-4.87, 4.43, 28.34], [-6.86, 11.23, 29.58], [-6.86, 6.3, 29.42], [-4.94, 8.08, 30.15], [-3.0, 2.22, 7.12], [-1.01, 0.53, 7.99], [-1.0, 5.28, 7.94], [-2.99, 10.08, 9.11], [-3.0, 4.04, 9.18], [-1.0, 7.88, 10.1], [-1.0, 1.49, 10.37], [-3.0, 6.42, 11.2], [-3.0, 11.21, 11.44], [-1.0, 9.39, 12.27], [-2.99, 3.57, 13.22], [-1.0, 5.38, 14.0], [-1.0, 0.63, 14.21], [-2.99, 7.3, 15.1], [-2.99, 2.0, 15.38], [-1.0, 9.64, 16.1], [-1.0, 4.33, 16.38], [-2.99, 11.0, 17.27], [-2.99, 6.26, 17.48], [-1.0, 8.07, 18.26], [-2.99, 2.25, 19.22], [-1.0, 0.44, 20.0], [-1.0, 5.18, 20.21], [-2.99, 10.15, 21.1], [-2.99, 3.82, 21.38], [-1.0, 7.81, 22.1], [-1.0, 1.49, 22.38], [-2.99, 6.45, 23.27], [-2.99, 11.2, 23.48], [-1.0, 9.39, 24.26], [-2.87, 3.65, 25.2], [-0.85, 5.49, 25.86], [-0.92, 0.65, 26.3], [-2.88, 7.41, 27.08], [-2.86, 2.15, 27.35], [-0.89, 9.87, 28.27], [-0.89, 4.42, 28.38], [-2.92, 11.18, 29.59], [-2.91, 6.27, 29.38], [-0.88, 8.01, 30.21], [-10.98, 2.22, 7.12], [-8.99, 0.53, 7.99], [-8.99, 5.28, 7.94], [-10.98, 10.08, 9.11], [-10.98, 4.04, 9.18], [-8.99, 7.88, 10.1], [-8.98, 1.49, 10.37], [-10.98, 6.42, 11.2], [-10.98, 11.21, 11.44], [-8.98, 9.39, 12.27], [-10.98, 3.57, 13.22], [-8.98, 5.38, 14.0], [-8.98, 0.63, 14.21], [-10.98, 7.3, 15.1], [-10.98, 2.0, 15.38], [-8.98, 9.64, 16.1], [-8.98, 4.33, 16.38], [-10.98, 11.0, 17.27], [-10.98, 6.26, 17.48], [-8.98, 8.07, 18.26], [-10.98, 2.25, 19.22], [-8.98, 0.44, 20.0], [-8.98, 5.18, 20.21], [-10.98, 10.15, 21.1], [-10.98, 3.82, 21.38], [-8.98, 7.81, 22.1], [-8.98, 1.49, 22.38], [-10.98, 6.45, 23.27], [-10.98, 11.2, 23.48], [-8.98, 9.39, 24.26], [-10.88, 3.63, 25.18], [-8.79, 5.52, 25.88], [-8.87, 0.68, 26.31], [-10.86, 7.44, 27.03], [-10.89, 2.11, 27.33], [-8.87, 9.94, 28.28], [-8.88, 4.39, 28.34], [-10.88, 11.19, 29.53], [-10.86, 6.15, 29.23], [-8.84, 8.05, 30.21], [-0.19, 5.32, 43.28], [-0.19, 2.41, 43.28], [-10.67, 3.87, 43.15], [-0.18, 5.32, 41.25], [-0.19, 2.41, 41.25], [-1.69, 3.87, 41.08], [-10.67, 3.87, 39.02], [-0.19, 5.32, 39.06], [-0.19, 2.41, 39.06], [-1.69, 3.86, 36.99], [-0.19, 5.32, 36.92], [-0.19, 2.42, 36.91], [-10.67, 3.87, 34.86], [-0.18, 5.32, 34.82], [-0.2, 2.42, 34.81], [-1.64, 3.89, 32.83], [-10.7, 3.82, 32.87], [-0.19, 11.14, 43.28], [-0.19, 8.23, 43.28], [-10.67, 9.69, 43.15], [-0.18, 11.13, 41.25], [-0.19, 8.23, 41.25], [-1.69, 9.69, 41.08], [-10.67, 9.68, 39.02], [-0.19, 11.14, 39.06], [-0.19, 8.23, 39.06], [-1.69, 9.68, 36.99], [-0.19, 11.14, 36.92], [-0.19, 8.23, 36.92], [-10.67, 9.69, 34.88], [-0.19, 11.16, 34.82], [-0.2, 8.23, 34.82], [-1.76, 9.78, 32.76], [-10.73, 9.71, 32.93], [-9.17, 2.42, 43.28], [-9.17, 11.14, 43.28], [-7.67, 0.97, 43.15], [-9.16, 2.41, 41.25], [-9.17, 11.14, 41.25], [-10.67, 0.96, 41.08], [-7.67, 0.96, 39.02], [-9.17, 2.41, 39.06], [-9.17, 11.14, 39.06], [-10.67, 0.96, 36.99], [-9.17, 2.41, 36.91], [-9.17, 11.15, 36.92], [-7.68, 0.96, 34.88], [-9.17, 2.42, 34.81], [-9.18, 11.15, 34.82], [-10.62, 0.89, 32.8], [-7.73, 0.98, 32.88], [-6.17, 5.32, 43.28], [-6.18, 2.41, 43.28], [-4.68, 3.87, 43.15], [-6.17, 5.32, 41.25], [-6.18, 2.41, 41.25], [-7.67, 3.87, 41.08], [-4.68, 3.87, 39.02], [-6.18, 5.32, 39.06], [-6.18, 2.41, 39.06], [-7.68, 3.86, 36.99], [-6.18, 5.32, 36.92], [-6.18, 2.41, 36.92], [-4.68, 3.84, 34.89], [-6.18, 5.3, 34.84], [-6.19, 2.41, 34.81], [-7.68, 3.89, 32.84], [-4.71, 3.84, 32.88], [-9.17, 8.23, 43.28], [-9.17, 5.32, 43.28], [-7.67, 6.78, 43.15], [-9.16, 8.23, 41.25], [-9.17, 5.32, 41.25], [-10.67, 6.78, 41.08], [-7.67, 6.78, 39.02], [-9.17, 8.23, 39.06], [-9.17, 5.32, 39.06], [-10.67, 6.77, 36.99], [-9.17, 8.22, 36.92], [-9.16, 5.33, 36.92], [-7.68, 6.77, 34.88], [-9.17, 8.23, 34.81], [-9.18, 5.32, 34.81], [-10.68, 6.9, 32.82], [-7.62, 6.64, 32.91], [-6.17, 11.14, 43.28], [-6.18, 8.23, 43.28], [-4.68, 9.69, 43.15], [-6.17, 11.13, 41.25], [-6.18, 8.23, 41.25], [-7.67, 9.69, 41.08], [-4.68, 9.68, 39.02], [-6.18, 11.14, 39.06], [-6.18, 8.23, 39.06], [-7.68, 9.68, 36.99], [-6.18, 11.14, 36.92], [-6.19, 8.23, 36.92], [-4.68, 9.71, 34.9], [-6.18, 11.16, 34.83], [-6.17, 8.24, 34.81], [-7.53, 9.72, 32.72], [-4.68, 9.85, 32.94], [-3.18, 2.42, 43.28], [-3.18, 11.14, 43.28], [-1.68, 0.97, 43.15], [-3.18, 2.41, 41.25], [-3.19, 11.14, 41.25], [-4.68, 0.96, 41.08], [-1.69, 0.96, 39.02], [-3.19, 2.41, 39.06], [-3.19, 11.14, 39.06], [-4.69, 0.96, 36.99], [-3.18, 2.4, 36.92], [-3.18, 11.15, 36.93], [-1.68, 0.97, 34.89], [-3.18, 2.41, 34.81], [-3.18, 11.16, 34.84], [-4.64, 0.94, 32.78], [-1.73, 0.97, 32.88], [-3.18, 8.23, 43.28], [-3.18, 5.32, 43.28], [-1.68, 6.78, 43.15], [-3.18, 8.23, 41.25], [-3.19, 5.32, 41.25], [-4.68, 6.78, 41.08], [-1.69, 6.78, 39.02], [-3.19, 8.23, 39.06], [-3.19, 5.32, 39.06], [-4.68, 6.77, 36.99], [-3.17, 8.22, 36.92], [-3.17, 5.33, 36.93], [-1.69, 6.77, 34.89], [-3.18, 8.24, 34.81], [-3.19, 5.29, 34.85], [-4.66, 6.71, 32.97], [-1.77, 6.61, 32.92]], "relaxed_positions_A": [[-6.99, 2.22, 7.12], [-5.0, 0.53, 7.99], [-5.0, 5.28, 7.94], [-6.99, 10.08, 9.11], [-6.99, 4.04, 9.18], [-4.99, 7.88, 10.1], [-4.99, 1.49, 10.37], [-6.99, 6.42, 11.2], [-6.99, 11.21, 11.44], [-4.99, 9.39, 12.27], [-6.99, 3.57, 13.22], [-4.99, 5.38, 14.0], [-4.99, 0.63, 14.21], [-6.99, 7.3, 15.1], [-6.99, 2.0, 15.38], [-4.99, 9.64, 16.1], [-4.99, 4.33, 16.38], [-6.99, 11.0, 17.27], [-6.99, 6.26, 17.48], [-4.99, 8.07, 18.26], [-6.99, 2.25, 19.22], [-4.99, 0.44, 20.0], [-4.99, 5.18, 20.21], [-6.99, 10.15, 21.1], [-6.99, 3.82, 21.38], [-4.99, 7.81, 22.1], [-4.99, 1.49, 22.38], [-6.99, 6.45, 23.27], [-6.99, 11.2, 23.48], [-4.99, 9.39, 24.26], [-6.91, 3.48, 25.14], [-4.73, 5.38, 26.1], [-4.95, 0.74, 26.33], [-6.96, 7.19, 27.04], [-7.01, 2.02, 27.4], [-5.08, 10.2, 28.47], [-5.0, 4.17, 28.39], [-6.67, 11.64, 29.86], [-7.07, 6.4, 29.52], [-5.26, 8.12, 30.25], [-3.0, 2.22, 7.12], [-1.01, 0.53, 7.99], [-1.0, 5.28, 7.94], [-2.99, 10.08, 9.11], [-3.0, 4.04, 9.18], [-1.0, 7.88, 10.1], [-1.0, 1.49, 10.37], [-3.0, 6.42, 11.2], [-3.0, 11.21, 11.44], [-1.0, 9.39, 12.27], [-2.99, 3.57, 13.22], [-1.0, 5.38, 14.0], [-1.0, 0.63, 14.21], [-2.99, 7.3, 15.1], [-2.99, 2.0, 15.38], [-1.0, 9.64, 16.1], [-1.0, 4.33, 16.38], [-2.99, 11.0, 17.27], [-2.99, 6.26, 17.48], [-1.0, 8.07, 18.26], [-2.99, 2.25, 19.22], [-1.0, 0.44, 20.0], [-1.0, 5.18, 20.21], [-2.99, 10.15, 21.1], [-2.99, 3.82, 21.38], [-1.0, 7.81, 22.1], [-1.0, 1.49, 22.38], [-2.99, 6.45, 23.27], [-2.99, 11.2, 23.48], [-1.0, 9.39, 24.26], [-2.66, 3.6, 25.53], [-0.66, 5.41, 25.8], [-1.08, 0.51, 26.34], [-2.87, 7.02, 27.27], [-2.93, 2.02, 27.68], [-1.04, 9.67, 28.23], [-1.23, 3.88, 29.42], [-2.93, 11.11, 29.7], [-2.92, 5.92, 29.63], [-0.99, 7.79, 30.17], [-10.98, 2.22, 7.12], [-8.99, 0.53, 7.99], [-8.99, 5.28, 7.94], [-10.98, 10.08, 9.11], [-10.98, 4.04, 9.18], [-8.99, 7.88, 10.1], [-8.98, 1.49, 10.37], [-10.98, 6.42, 11.2], [-10.98, 11.21, 11.44], [-8.98, 9.39, 12.27], [-10.98, 3.57, 13.22], [-8.98, 5.38, 14.0], [-8.98, 0.63, 14.21], [-10.98, 7.3, 15.1], [-10.98, 2.0, 15.38], [-8.98, 9.64, 16.1], [-8.98, 4.33, 16.38], [-10.98, 11.0, 17.27], [-10.98, 6.26, 17.48], [-8.98, 8.07, 18.26], [-10.98, 2.25, 19.22], [-8.98, 0.44, 20.0], [-8.98, 5.18, 20.21], [-10.98, 10.15, 21.1], [-10.98, 3.82, 21.38], [-8.98, 7.81, 22.1], [-8.98, 1.49, 22.38], [-10.98, 6.45, 23.27], [-10.98, 11.2, 23.48], [-8.98, 9.39, 24.26], [-10.96, 3.43, 25.07], [-8.65, 5.33, 25.81], [-9.03, 0.52, 26.28], [-10.82, 8.12, 26.85], [-11.0, 1.95, 27.26], [-9.15, 9.64, 28.24], [-9.1, 4.3, 28.2], [-11.08, 11.01, 29.47], [-11.32, 5.95, 28.47], [-9.09, 7.93, 30.25], [-0.18, 5.16, 43.26], [-0.19, 2.25, 43.26], [-10.66, 3.71, 43.13], [-0.18, 5.15, 41.22], [-0.19, 2.24, 41.22], [-1.68, 3.7, 41.06], [-10.66, 3.7, 39.0], [-0.19, 5.15, 39.03], [-0.19, 2.25, 39.03], [-1.68, 3.7, 36.96], [-0.19, 5.15, 36.91], [-0.18, 2.24, 36.91], [-10.66, 3.7, 34.84], [-0.18, 5.15, 34.82], [-0.18, 2.25, 34.8], [-1.67, 3.67, 32.82], [-10.63, 3.7, 32.85], [-0.18, 10.97, 43.26], [-0.19, 8.06, 43.26], [-10.66, 9.52, 43.13], [-0.18, 10.97, 41.22], [-0.19, 8.06, 41.22], [-1.68, 9.52, 41.06], [-10.66, 9.52, 39.0], [-0.19, 10.97, 39.03], [-0.19, 8.06, 39.03], [-1.68, 9.51, 36.96], [-0.19, 10.97, 36.92], [-0.19, 8.06, 36.91], [-10.66, 9.51, 34.83], [-0.18, 10.98, 34.82], [-0.19, 8.05, 34.81], [-1.74, 9.61, 32.77], [-10.75, 9.56, 32.89], [-9.16, 2.25, 43.26], [-9.17, 10.97, 43.26], [-7.67, 0.8, 43.13], [-9.16, 2.24, 41.22], [-9.17, 10.97, 41.22], [-10.66, 0.79, 41.06], [-7.67, 0.79, 39.0], [-9.17, 2.24, 39.03], [-9.17, 10.97, 39.03], [-10.66, 0.79, 36.96], [-9.17, 2.24, 36.91], [-9.17, 10.97, 36.91], [-7.68, 0.78, 34.85], [-9.17, 2.25, 34.82], [-9.18, 10.97, 34.81], [-10.65, 0.73, 32.78], [-7.76, 0.82, 32.87], [-6.17, 5.16, 43.26], [-6.17, 2.25, 43.26], [-4.67, 3.71, 43.13], [-6.16, 5.15, 41.22], [-6.18, 2.24, 41.22], [-7.67, 3.7, 41.06], [-4.68, 3.7, 39.0], [-6.18, 5.15, 39.03], [-6.17, 2.25, 39.03], [-7.67, 3.7, 36.96], [-6.18, 5.15, 36.91], [-6.18, 2.24, 36.91], [-4.68, 3.67, 34.86], [-6.17, 5.13, 34.83], [-6.18, 2.24, 34.8], [-7.67, 3.7, 32.81], [-4.69, 3.69, 32.86], [-9.16, 8.07, 43.26], [-9.17, 5.16, 43.26], [-7.67, 6.62, 43.13], [-9.16, 8.06, 41.22], [-9.17, 5.15, 41.22], [-10.66, 6.61, 41.06], [-7.67, 6.61, 39.0], [-9.17, 8.06, 39.03], [-9.17, 5.15, 39.03], [-10.66, 6.61, 36.95], [-9.16, 8.06, 36.91], [-9.16, 5.15, 36.91], [-7.67, 6.61, 34.83], [-9.17, 8.05, 34.79], [-9.16, 5.15, 34.81], [-10.78, 6.64, 32.76], [-7.58, 6.49, 32.86], [-6.17, 10.97, 43.26], [-6.17, 8.06, 43.26], [-4.67, 9.52, 43.13], [-6.16, 10.97, 41.22], [-6.18, 8.06, 41.22], [-7.67, 9.52, 41.06], [-4.68, 9.52, 39.0], [-6.18, 10.97, 39.03], [-6.17, 8.06, 39.03], [-7.67, 9.51, 36.95], [-6.18, 10.97, 36.92], [-6.18, 8.06, 36.91], [-4.67, 9.54, 34.87], [-6.18, 10.98, 34.81], [-6.16, 8.07, 34.8], [-7.48, 9.56, 32.65], [-4.64, 9.67, 32.91], [-3.18, 2.25, 43.26], [-3.18, 10.97, 43.26], [-1.68, 0.8, 43.13], [-3.17, 2.24, 41.22], [-3.18, 10.97, 41.22], [-4.68, 0.79, 41.06], [-1.68, 0.79, 39.0], [-3.18, 2.24, 39.03], [-3.18, 10.97, 39.03], [-4.68, 0.79, 36.97], [-3.18, 2.24, 36.92], [-3.18, 10.97, 36.92], [-1.68, 0.79, 34.87], [-3.18, 2.24, 34.81], [-3.17, 10.98, 34.83], [-4.63, 0.78, 32.69], [-1.68, 0.78, 32.87], [-3.18, 8.07, 43.26], [-3.18, 5.16, 43.26], [-1.68, 6.62, 43.13], [-3.17, 8.06, 41.22], [-3.18, 5.15, 41.22], [-4.68, 6.61, 41.06], [-1.68, 6.61, 39.0], [-3.18, 8.06, 39.03], [-3.18, 5.15, 39.03], [-4.68, 6.61, 36.95], [-3.18, 8.06, 36.92], [-3.18, 5.15, 36.92], [-1.69, 6.59, 34.87], [-3.18, 8.06, 34.81], [-3.19, 5.13, 34.83], [-4.65, 6.53, 32.93], [-1.71, 6.47, 32.89]], "largest_force_eV_per_A": 0.077}, "notes_on_the_results": {"warnings": ["The Fermi level has reached r²SCAN's own conduction band, whose carriers hold it back, so the barriers are less sure. The edges are read just behind the relaxed atoms."]}, "run_times": ["structure search with the learned potential PET-MAD and D3 (256 atoms): 371 s on 16 vCPUs (Intel Xeon).", "r²SCAN+rVV10 potentials and edges of a bulk crystal in our DFT code (20 atoms): 27 s on 16 vCPUs (AMD EPYC).", "HSE06 band edges of a bulk crystal in our DFT code (20 atoms): 43 s on 16 vCPUs (AMD EPYC).", "r²SCAN+rVV10 relaxation of a slab in our DFT code, 8 runs (120 to 256 atoms): 94 to 4,168 s each on 16 vCPUs (AMD EPYC, Intel Xeon).", "r²SCAN+rVV10 single point of a slab in our DFT code, 2 runs (256 atoms): 743 to 985 s each on 60 vCPUs (AMD EPYC, Intel Xeon).", "r²SCAN+rVV10 single point of a slab in our DFT code, 3 runs (120 to 136 atoms): 74 to 369 s each on 16 vCPUs (AMD EPYC, Intel Xeon)."]}